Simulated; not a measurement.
{"capacitor": "A film of wurtzite Al₀.₆₇Sc₀.₃₃N (0001), 8 cation planes thick, at the polar bulk's lattice, between N-ended TiN(111) electrodes", "model": "It's a periodic stack at 0 K, which starts as one domain with abrupt, coherent interfaces, though the search may move their outermost anions. One slab of the electrode joins the film's top to the next image's bottom, which shorts the capacitor. The cell's area is 27.6 Å², each plane has 3 of the film's cations, and the electrodes are strained onto it. The alloy is one ordered arrangement, with the same composition in every layer, and its rarer cations in zigzag chains of neighbours across the film, so its gap can differ from a random alloy's. Unless a change is named, the film starts stoichiometric, in whole bilayers. Polarisation is counted from the flat, layered form's, so it points to the metal-polar face.", "method": "Plane-wave PAW DFT in VASP 6.6.1 at 520 eV, with 6 irreducible k-points, Gaussian smearing of 0.15 eV and no spin. For each face the learned potential PET-MAD proposed structures, from a basin-hopping search of the registry and the outermost atoms' places, at one orientation of the electrode. Where it found several low ones, they were ranked by three DFT steps each, in a film of 6 cation planes whose middle was held as in the bulk. The whole stack's atoms and its third cell vector were then relaxed in r²SCAN+rVV10, with PET-MAD proposing the steps. Every other method is a single point on that structure. A barrier is the distance from the Fermi level to the film's band edge, extrapolated to its outermost cations along the straight line of the electrostatic potential at its middle's atoms, whose slope is the field. In a polar (001) fluorite that line is fitted with a tail from each face, which falls to 31% a plane, so its field is the one that the middle would have without the faces' distortions. r²SCAN+rVV10's edges are those of a crystal that repeats the film's middle, on a Γ-centred mesh and without spin–orbit coupling. Each other method's edges are those, moved by its difference from r²SCAN+rVV10 in the bulk. r²SCAN+rVV10, PBEsol, LDA and RPBE, whose gaps are too small, are each self-consistent in the whole stack, as is TASK, whose gap is wider. The values with HSE06's edges keep r²SCAN+rVV10's potential and Fermi level in the stack. Here HSE06 is also self-consistent in the whole stack, electrode included, on a coarser mesh of 2 irreducible k-points. Its difference from r²SCAN+rVV10 on that mesh is added to r²SCAN+rVV10's values on the usual one. A hybrid isn't reliable in metals, so neither HSE06 value is a reference for the other. As a second code, Quantum ESPRESSO 7.5 repeats PBEsol on the same structure and k-points, with PseudoDojo's norm-conserving pseudopotentials at 84 Ry.", "known_errors": "These ideal interfaces miss our marks against measured ones, which are rough, oxidised and full of defects. Our 52 barriers with HSE06's edges are a mean of 0.6 eV (28%) off, counting three that we couldn't calculate as wholly wrong, and their changes between electrodes 0.47 eV (94%), with 71% of signs right. In GaN the Fermi level always came out too near the valence band, by up to 1.2 eV. In our own tests, HSE06 in the whole stack differed from its edges alone by a mean of 0.15 eV, and by up to 0.7 (25%). An electrode twice as thick moved two stacks' barriers by up to 0.07 eV (3%), and Quantum ESPRESSO matched VASP's PBEsol barriers to a mean of 0.01 eV (under 1%). Faces of nearly the same energy can have very different barriers, and the search can miss a lower one. Between HfO₂, Hf₀.₅Zr₀.₅O₂ and ZrO₂ on one electrode, beyond the usual shift between those films, 30% of the barriers differed by over 0.25 eV (14% of their mean), and the worst by 2.5 eV, which can reverse the change on switching. So such a difference may come from the face that was found, and not from the film or electrode.", "numerical_checks": "The relaxation took 4 DFT points, and left a largest force of 0.021 eV/Å. A single point with spin ended with no moment over 0.05 µB. A finer k-mesh moves PBEsol's barriers by up to 0.006 eV (0.2% of its gap), and the voltage across the film from 0.019 to 0.023 V.", "doubts": ["The electrode is strained by up to 5.6%."], "the_film's_bulk": {"lattice": "stress-free", "atoms_in_its_cell": 12, "that_cell's_r²SCAN+rVV10_edges_A": [5.636, 5.657, 4.96], "angles_deg": [90.0, 90.0, 119.9], "gaps_eV": {"r²SCAN+rVV10": 3.28, "PBEsol": 2.8, "LDA": 2.75, "RPBE": 2.94, "TASK": 3.93, "HSE06": 4.2}, "the_polar_phase's_r²SCAN+rVV10_polarisation_across_the_film_uC_per_cm2": 106.3, "its_PBEsol_optical_permittivity": 5.7}, "the_electrodes": {"crystal": "rock-salt TiN", "face": "N-ended TiN(111)", "r²SCAN+rVV10_bulk_a_b_c_A": [4.222, 4.222, 4.222], "principal_strains_to_fit_the_film_percent": [-5.1, -5.6], "atomic_planes": 11, "atoms_in_its_first_plane": {"N": 4}}, "outcome_polarised_upwards": "It stays polar, with 100% of the bulk's polarisation across its middle.", "barriers_at_the_bottom_and_top_eV": {"HSE06's edges on r²SCAN+rVV10's line-up": {"for_electrons": [2.84, 2.86], "for_holes": [1.35, 1.33]}, "r²SCAN+rVV10": {"for_electrons": [2.5, 2.52], "for_holes": [0.77, 0.76]}, "PBEsol": {"for_electrons": [2.11, 2.13], "for_holes": [0.68, 0.66]}, "LDA": {"for_electrons": [2.09, 2.1], "for_holes": [0.65, 0.64]}, "RPBE": {"for_electrons": [2.24, 2.25], "for_holes": [0.69, 0.69]}, "TASK": {"for_electrons": [3.01, 3.09], "for_holes": [0.91, 0.83]}, "HSE06 in the whole stack": {"for_electrons": [3.12, 3.06], "for_holes": [1.07, 1.13]}, "PBEsol in Quantum ESPRESSO": {"for_electrons": [2.13, 2.15], "for_holes": [0.67, 0.65]}}, "upward_field_in_the_film_MV_per_cm": {"r²SCAN+rVV10": 0.1, "PBEsol": 0.1, "LDA": 0.1, "RPBE": 0.0, "TASK": 0.4, "HSE06 in the whole stack": -0.3, "PBEsol in Quantum ESPRESSO": 0.1}, "barriers_on_the_coarser_mesh_eV": {"r²SCAN+rVV10": {"for_electrons": [2.49, 2.56], "for_holes": [0.79, 0.72]}, "HSE06": {"for_electrons": [3.11, 3.09], "for_holes": [1.08, 1.1]}}, "run_times": ["search for an interface's structure with the learned potential PET-MAD, 2 runs (68 atoms): 278 to 401 s each on 32 vCPUs (AMD EPYC, Intel Xeon).", "first relaxation of a capacitor with the learned potential PET-MAD, 6 runs (80 to 92 atoms): 18 to 49 s each on 8 vCPUs (AMD EPYC).", "PBEsol single points of a capacitor, and of a crystal that repeats its film's middle, in Quantum ESPRESSO (92 atoms): 1,464 s on 32 vCPUs (AMD EPYC)."]}